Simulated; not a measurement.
{"material": "amorphous Si₁₄Ga₅Te₇₂.₁Se₈.₉", "family": "chalcogenide glasses", "design": {"Ge": 0, "As": 0, "Sb": 0, "Si": 14, "Ga": 5, "chalcogens": {"Te": 89, "Se": 11}}, "nominal_atomic_percent": {"Si": 14, "Ga": 5, "Te": 72.09, "Se": 8.91}, "method": "One small cell of this glass, which a learned potential quenched from the melt. r²SCAN-D3 in the DFT code relaxed the atoms without spin, in a cell whose volume the potential had set, and HSE06 was run on the result. A gap lies between a cell's highest filled and lowest empty levels at Γ. The gap without tail states leaves about four orbitals per hundred atoms out of each band. The formation energy is from the elements' crystals, with no correction. The quench is many orders of magnitude faster than any real melt's, and the glass has no hydrogen or pores, so a deposited film may be denser or lighter. This composition may crystallise or unmix when it is really melted. In tests r²SCAN-D3 lowered the potential's resting cells by 20 to 75 meV/atom, so the potential's structures are approximate.", "check_against_measurements": "None of these values has been checked against measurements.", "atoms_in_the_cell": {"Ga": 4, "Se": 7, "Si": 11, "Te": 57}, "shows_crystalline_order": false, "formation_energy_ev_per_atom": -0.016, "r2scan_gap_ev": 0.356, "r2scan_gap_without_tail_states_ev": 1.029, "hse06_gap_ev": 0.571, "hse06_gap_without_tail_states_ev": 1.397, "relaxation": {"converged": true, "steps": 32, "energy_change_ev": -2.614, "largest_force_left_ev_per_angstrom": 0.053}, "structure_from_the_learned_potential": {"cubic_cell_side_angstrom": 14.124, "positions_angstrom": {"Ga": [[11.374, 2.29, 14.054], [6.14, 0.068, 4.738], [0.422, 3.383, 2.604], [12.637, 5.893, 8.299]], "Se": [[13.681, 11.057, 5.28], [0.813, 1.13, 3.405], [8.43, 4.662, 10.342], [9.049, 1.824, 0.26], [1.324, 11.775, 13.939], [4.452, 1.473, 3.744], [9.446, 5.911, 13.435]], "Si": [[6.094, 10.813, 2.986], [7.653, 6.068, 11.983], [10.372, 5.104, 11.501], [6.411, 4.631, 3.923], [1.628, 11.365, 6.179], [1.683, 7.678, 9.472], [10.147, 12.237, 8.214], [6.642, 7.733, 3.18], [12.743, 13.048, 5.85], [12.897, 0.512, 4.117], [1.76, 3.865, 8.483]], "Te": [[7.971, 1.576, 6.033], [12.024, 4.088, 1.852], [2.852, 9.537, 4.925], [9.367, 2.279, 3.647], [6.567, 9.168, 1.097], [0.037, 10.038, 1.21], [11.688, 2.474, 5.18], [1.71, 11.315, 8.687], [7.24, 0.251, 9.203], [0.309, 7.59, 7.384], [6.486, 4.046, 6.399], [10.59, 5.698, 6.679], [8.597, 0.706, 12.035], [7.613, 8.101, 8.48], [5.92, 11.842, 12.705], [5.318, 6.738, 7.845], [5.47, 5.515, 13.129], [2.737, 10.331, 12.351], [10.285, 9.129, 2.153], [2.523, 13.687, 5.777], [5.382, 2.841, 12.513], [13.445, 3.403, 8.33], [4.571, 6.319, 3.477], [6.871, 9.473, 4.997], [2.238, 5.42, 10.441], [2.862, 1.731, 9.367], [11.514, 10.304, 9.124], [0.542, 8.792, 11.456], [7.501, 12.89, 2.867], [0.616, 0.85, 11.651], [5.193, 13.555, 0.567], [7.282, 8.461, 11.223], [12.87, 6.195, 0.14], [8.731, 12.187, 12.819], [10.836, 8.328, 6.046], [3.678, 9.075, 8.774], [6.063, 2.747, 2.247], [8.435, 5.985, 3.246], [12.845, 0.13, 0.018], [2.678, 4.301, 6.147], [12.224, 7.892, 3.65], [10.972, 0.314, 9.136], [2.014, 3.719, 0.554], [11.554, 13.391, 2.366], [13.544, 13.801, 8.162], [1.406, 6.477, 0.752], [12.198, 11.726, 11.371], [7.755, 11.692, 8.806], [11.923, 3.152, 11.654], [11.726, 10.082, 14.007], [2.543, 0.767, 13.639], [0.581, 5.18, 4.567], [5.006, 12.92, 6.716], [10.271, 12.496, 5.699], [11.769, 6.976, 10.552], [5.312, 3.07, 9.736], [3.601, 11.272, 2.863]]}}, "structure_relaxed_by_dft": {"cubic_cell_side_angstrom": 14.124, "positions_angstrom": {"Ga": [[11.507, 2.375, 0.096], [6.27, 0.099, 4.757], [0.628, 3.445, 2.714], [12.587, 5.85, 7.953]], "Se": [[13.837, 11.384, 5.156], [0.71, 1.089, 3.376], [8.698, 4.416, 10.394], [9.201, 2.142, 0.435], [1.319, 11.566, 13.601], [4.473, 1.355, 3.669], [9.812, 5.848, 13.388]], "Si": [[6.065, 10.846, 3.027], [8.01, 5.944, 11.954], [10.712, 4.898, 11.489], [6.315, 4.681, 3.793], [1.703, 11.588, 6.236], [1.527, 7.456, 9.543], [10.04, 12.243, 8.604], [6.637, 7.751, 3.077], [12.77, 13.232, 5.979], [12.764, 0.638, 4.188], [1.524, 3.743, 8.424]], "Te": [[8.018, 1.72, 5.956], [12.354, 4.341, 1.79], [2.934, 9.642, 5.216], [9.147, 2.256, 3.157], [6.477, 9.266, 1.042], [0.025, 10.32, 1.311], [11.533, 2.758, 4.676], [1.295, 11.51, 8.733], [6.485, 14.081, 9.158], [0.336, 7.604, 7.385], [6.323, 3.886, 6.231], [10.619, 6.009, 6.23], [8.336, 0.655, 11.368], [7.536, 7.755, 8.473], [5.373, 12.304, 12.608], [4.995, 6.883, 7.981], [5.698, 5.584, 12.889], [2.679, 9.742, 12.383], [10.09, 9.291, 1.612], [2.716, 13.896, 5.805], [5.539, 2.87, 12.671], [13.233, 3.272, 8.051], [4.52, 6.439, 3.541], [7.0, 9.452, 4.899], [2.074, 5.17, 10.428], [2.847, 1.6, 9.054], [11.425, 10.476, 9.673], [0.295, 8.477, 11.51], [7.511, 12.875, 2.838], [1.945, 0.117, 11.677], [4.858, 13.654, 0.858], [7.7, 8.338, 11.149], [13.356, 6.204, 13.986], [8.14, 12.321, 12.731], [11.0, 8.64, 5.654], [3.599, 8.953, 9.321], [6.079, 2.74, 2.183], [8.356, 5.916, 2.97], [12.747, 14.117, 0.343], [2.678, 4.134, 6.188], [12.179, 8.277, 3.188], [10.724, 0.26, 9.844], [2.349, 3.934, 0.788], [11.431, 13.283, 2.59], [13.752, 13.817, 8.278], [1.657, 6.596, 1.044], [11.625, 12.161, 12.066], [7.628, 11.549, 8.725], [12.299, 3.012, 11.819], [11.991, 9.708, 13.708], [2.388, 0.766, 0.102], [0.743, 5.241, 4.626], [5.104, 12.754, 6.658], [10.288, 12.618, 6.119], [11.765, 6.822, 10.264], [5.217, 2.887, 9.901], [3.539, 11.249, 3.017]]}}, "run_times": ["a learned potential's quench at 0.5 K/ps in LAMMPS, 4 melts to a run, 4 runs (399 to 401 atoms): 7,049 to 7,253 s each on 4 vCPUs (AMD EPYC).", "a learned potential's quench of 6 small cells in LAMMPS (79 atoms): 246 s on 4 vCPUs (AMD EPYC).", "r²SCAN-D3 relaxation, 6 runs (79 atoms): 183 to 784 s each on 16 vCPUs (AMD EPYC, Intel Xeon).", "r²SCAN-D3 single point, 6 runs (79 atoms): 10 to 19 s each on 16 vCPUs (AMD EPYC).", "HSE06 single point, 6 runs (79 atoms): 27 to 47 s each on 16 vCPUs (AMD EPYC)."]}